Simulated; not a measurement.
{"formula": "Gd2(CO3)3", "space_group": "I2_13", "property": "Bader charges", "method": {"name": "r²SCAN, with Bader's analysis of the density", "program": "our DFT code", "known_error": "In our tests on over 100 crystals, our DFT code's and VASP's mean charges of an element differed by 0.01 e in the median, and by about 0.3 e at most, in perchlorates, where our DFT code's match a calculation with all the electrons."}, "notes": ["A Bader charge is not an oxidation state: in a salt it's usually smaller, and in an alloy it also counts how the atoms share the space.", "Our own script averages the atoms' charges, and gives any maximum of the density on a bond between two like atoms of a non-metal or metalloid to those atoms.", "The remaining notes are on the crystal's structure and ground state.", "The gap in r²SCAN is typically 20 to 30% too narrow, by our tests.", "r²SCAN can choose the wrong magnetic order, or give one to a crystal that really has none."], "caution": "The crystal's structure or ground state is in some doubt; see the notes after the results.", "structure": {"cell": {"a": 9.224}, "sites": [["Gd", "8a", 0.0272, 0.0272, 0.0272], ["C", "12b", 0.335, 0, 0.25], ["O", "12b", 0.4744, 0, 0.25], ["O", "24c", -0.0046, 0.129, 0.2681]], "relaxed_in": "r²SCAN", "starting_structure": "a guess, made by putting other elements into another crystal's structure, and relaxing or resizing it with learned potentials"}, "values": {"mean_charges_e": {"Gd": 2.29, "C": 2.38, "O": -1.3}, "mean_basin_volumes_Å3": {"Gd": 14.5, "C": 3.3, "O": 15.3}}, "ground_state": {"method": "r²SCAN", "program": "our DFT code", "energy_above_hull_meV_per_atom": 0, "magnetic_order": "ferromagnetic", "kind_of_order_is_decided_in_this_method": false}, "notes_on_the_results": {"notes": ["The basins leave out 10% of the cell, where the density is under 0.001 electrons per bohr³.", "The remaining notes are on the crystal's structure and ground state.", "The magnetic order is undecided, since the lowest states are too close to rank with confidence."]}, "run_times": {"this_property": ["Our DFT code, r²SCAN single point with Bader charges (28 atoms, 5×5×5 k-mesh, spin-polarised): 51 s on 16 vCPUs (Intel Xeon)."]}}